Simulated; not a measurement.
{"material": "Fm-3m PrH₂(111) on P-4m2 AlInAs₂(112) [zincblende (110)]", "family": "metals on semiconductors and insulators", "design": {"substrate": "AlInAs2", "film": "PrH2", "fit": 1}, "method": "One abrupt interface between two stoichiometric slabs in vacuum, at 0 K, with the film strained to the substrate. Indices are on the axes of each space group's standard setting. Each crystal was relaxed beforehand in r²SCAN+rVV10 in VASP. The learned potential PET-MAD ranked its faces and endings, and with D3 chose the arrangement, and but for magnetic metals and some other magnets set the film's thinning and inner displacements and each slab's far face, which DFT holds as they are. r²SCAN+rVV10 in our DFT code (PAW, 480 eV, dipole correction) relaxed up to 6 Å on each side of the interface, and the same atoms of each slab alone, for up to three pairs of endings. The values are those of the pair with the highest work of separation less the cost of its two cuts, which is the potential's less what the bare slabs gain in DFT. Band edges are those of the unstrained bulk crystals in HSE06, plus any spin–orbit shift from r²SCAN in VASP, lined up by the atoms' potentials in each slab's middle, and followed to the interface along any field there.", "check_against_measurements": {"summary": "The barriers were compared with published measurements on 249 pairs, whatever face was measured and with a pair's two barriers related by its measured gap, and were 0.45 eV off for electrons and 0.53 for holes (root mean square), with the largest misses on wide gaps. Their differences between two substrates under one metal beat predicting none, though for electrons only narrowly without the gaps of over 5 eV, but those between two metals on one substrate didn't: they were 0.44 eV off against 0.38, though 70% of those measured at 0.2 eV or more had the right sign. The works were compared with those of 62 pairs, mostly from liquid drops on ceramics or glass and then raised by 28% (the median by which the solid metals' calculated surface energies exceed their liquids' measured surface tensions), and were 0.76 J/m² too high on average, most of all on nitrides, SiC and diamond, and their differences were worse than predicting none (1.04 against 0.54 J/m²). The dipole is unchecked. Where two metals' barriers were calculated to differ by 0.65 eV or more, the measured difference was typically a third of that, so a ranking of metals is the calculation's, and may not hold in real contacts. The 25 electron barriers that were calculated at 0.6 eV or less, with 1.5 eV or more for holes, were 0.5 eV too low on average. About a fifth of the library was added after this comparison: most of its magnets, ordered alloys and semimetals, every crystal of over 24 atoms, and those with Pr, Nd or a noble gas. Eleven electron barriers with those metals, seven of them Cr's, were then 0.77 eV off, or 0.43 without Cr on BN, which was 2.2 eV too low. Three more were stopped unfinished.", "properties": {"electron barrier": {"bar": "missed, with an error in a change of substrate of 0.63 eV, against a bar of 0.40 and 1.31 for predicting no change", "least_change_taken_as_resolved": "0.65 eV"}, "hole barrier": {"bar": "missed, with an error in a change of substrate of 0.80 eV, against a bar of 0.40 and 1.71 for predicting no change", "least_change_taken_as_resolved": "0.8 eV"}}, "failed": {"a barrier's change between two metals on one substrate": "an error of 0.44 eV, against a bar of 0.40 and 0.38 for predicting no change", "work of separation": "an error in a change of 1.04 J/m², against a bar of 0.45 and 0.54 for predicting no change"}}, "known_limit": "Against measurements of liquid metals on crystals with a gap, this method's works of separation did worse than predicting no change. They are those of ideal, clean faces, and can be many times the measured ones, above all on diamond, SiC and nitrides.", "warnings": ["The 4f electrons of Pr are held in the core, as for a trivalent atom, by pslibrary's PAW files with an added f projector that was set by agreement with VASP.", "AlInAs₂ is a small ordered cell, which stands for a crystal whose mixed atoms are usually disordered. Its gap and band edges may differ from a random one's by a few tenths of an eV.", "Nothing tests how far the two crystals would react in time, or whether this interface could be grown. Other faces, endings or oxygen contents can give very different values."], "caution": "Some of these results are doubtful; see the notes after them.", "substrate": {"formula": "AlInAs2", "space_group": "P-4m2", "lattice_lengths_A": [4.14, 4.14, 5.898], "face": "(112)", "cells_in_the_ending": 1, "outer_planes_before_relaxing": "AlInAs₂, AlInAs₂ at 2.2 Å", "on_the_relaxed_bare_face": "each element's outermost atom lies at a depth of 0.0 Å for As, 0.7 Å for In and 0.8 Å for Al", "hse06_gap_eV": 1.4, "r2scan_rvv10_gap_without_spin_orbit_coupling_eV": 1.22, "spin_orbit_coupling_included": true, "bare_ionisation_energy_eV": 5.35, "bare_electron_affinity_eV": 3.95}, "film": {"formula": "PrH2", "space_group": "Fm-3m", "lattice_lengths_A": [5.542, 5.542, 5.542], "face": "(111)", "cells_in_the_ending": 1, "outer_planes_before_relaxing": "H, Pr at 0.8 Å, H at 1.6 Å", "on_the_relaxed_bare_face": "each element's outermost atom lies at a depth of 0.0 Å for H and 1.0 Å for Pr", "note": "The lattice lengths are the unstrained crystal's, and the bare levels the strained film's.", "bare_work_function_eV": 2.9}, "fit": "11 cells of PrH₂(111) on 3 of AlInAs₂(112), with [2-31] along [20-1], in 146.0 Å² and 264 atoms; the film is strained by +3.0% and −3.1% in the plane and +0.0% along its normal", "values": {"electron_barrier_eV": 0.3, "hole_barrier_eV": 1.1, "work_of_separation_J_per_m2": 1.34, "shortest_distance_across_A": 1.74, "interface_dipole_eV": -1.35}, "standard_errors": {}, "definitions": {"electron_barrier_eV": "The substrate's conduction edge less the Fermi level.", "hole_barrier_eV": "The Fermi level less the substrate's valence edge.", "work_of_separation_J_per_m2": "The energy to part the interface into two relaxed slabs, with the film still strained.", "shortest_distance_across_A": "The shortest distance between an atom of the substrate and one of the film.", "interface_dipole_eV": "How far joining raises the film's levels against the substrate's, from where a common vacuum level puts them."}, "search": ["the learned potential PET-MAD, with D3's dispersion, relaxed 32 placings, and has a work of separation of 1.56 J/m² for this one", "AlInAs₂ ends, before relaxing and in one cell of its face, in AlInAs₂, AlInAs₂ at 2.2 Å", "PrH₂ ends, before relaxing and in one cell of its face, in H, Pr at 0.8 Å, H at 1.6 Å", "AlInAs₂'s indices are on its ordered cell's axes, and its (112) is the (110) face of its parent zincblende", "the potential has no spin, and was given La in place of Pr"], "other_endings": [], "bonding": "shortest distance across 1.74 Å (H–Al, the film's atom first); contacts within 1.17 times their covalent radii and 0.7 Å of both atoms' shortest: H–Al 1.4 per nm² at 1.74–1.76 Å, Pr–As 9.6 per nm² at 3.00–3.69 Å, Pr–In 6.2 per nm² at 3.13–3.80 Å, Pr–Al 2.1 per nm² at 3.15–3.46 Å", "structure": {"cell_A": [[5.855, 8.311, 0.0], [-11.709, 8.311, 0.0], [0.0, 0.0, 48.0]], "symbols": "As In Al As As In Al As As In Al As As In Al As As In Al As As In Al As As In Al As As In Al As As In Al As As In Al As As In Al As As In Al As As In Al As As In Al As As In Al As As In Al As As In Al As As In Al As As In Al As As In Al As As In Al As As In Al As As In Al As As In Al As As In Al As As In Al As As In Al As As In Al As As In Al As As In Al As As In Al As As In Al As As In Al As H Pr H H Pr H H Pr H H Pr H H Pr H H Pr H H Pr H H Pr H H Pr H H Pr H H Pr H H Pr H H Pr H H Pr H H Pr H H Pr H H Pr H H Pr H H Pr H H Pr H H Pr H H Pr H H Pr H H Pr H H Pr H H Pr H H Pr H H Pr H H Pr H H Pr H H Pr H H Pr H H Pr H H Pr H H Pr H H Pr H H Pr H H Pr H H Pr H H Pr H H Pr H H Pr H H Pr H H Pr H", "substrate_atoms": 132, "positions_from_the_learned_potential_A": [[-1.55, 10.13, 6.8], [-6.28, 12.36, 7.56], [-6.29, 8.14, 7.61], [-7.6, 6.2, 6.98], [-10.25, 8.08, 9.13], [-2.91, 10.24, 9.08], [-2.93, 14.41, 9.13], [-4.37, 12.41, 9.32], [-7.33, 6.02, 11.17], [-5.88, 16.51, 11.3], [-5.87, 12.34, 11.3], [-1.5, 10.36, 11.34], [-4.39, 12.27, 13.26], [-2.93, 14.44, 13.35], [-2.93, 10.28, 13.35], [-10.25, 8.29, 13.44], [-1.46, 10.21, 15.34], [-0.0, 12.37, 15.43], [-5.85, 16.53, 15.43], [-7.32, 6.23, 15.52], [-10.25, 8.14, 17.42], [-2.93, 10.31, 17.51], [-2.93, 14.47, 17.51], [-4.39, 12.48, 17.59], [-7.32, 6.08, 19.49], [-5.85, 16.56, 19.58], [-0.0, 12.4, 19.58], [-1.46, 10.42, 19.67], [-4.39, 12.33, 21.57], [-2.93, 14.5, 21.66], [-2.93, 10.34, 21.66], [-4.39, 8.35, 21.75], [-1.48, 10.3, 23.68], [-5.83, 12.41, 23.75], [-5.89, 16.56, 23.69], [-7.33, 6.31, 23.87], [-10.32, 8.18, 25.69], [-2.85, 10.41, 25.92], [-8.79, 6.27, 25.87], [-4.38, 12.56, 25.95], [-7.45, 6.36, 27.95], [-5.47, 8.35, 27.94], [-5.94, 12.57, 27.86], [-1.34, 10.61, 28.13], [-7.4, 10.13, 6.8], [-0.42, 4.05, 7.56], [5.42, 8.14, 7.61], [4.11, 6.2, 6.98], [1.46, 8.08, 9.13], [-8.76, 10.24, 9.08], [2.93, 6.1, 9.13], [1.48, 4.1, 9.32], [-7.33, 14.33, 11.17], [-0.02, 8.2, 11.3], [-0.01, 4.03, 11.3], [-7.36, 10.36, 11.34], [1.46, 3.96, 13.26], [2.93, 6.12, 13.35], [-8.78, 10.28, 13.35], [1.46, 8.29, 13.44], [-7.32, 10.21, 15.34], [-5.85, 12.37, 15.43], [0.0, 8.22, 15.43], [-7.32, 14.54, 15.52], [1.46, 8.14, 17.42], [-8.78, 10.31, 17.51], [2.93, 6.16, 17.51], [1.46, 4.17, 17.59], [-7.32, 14.39, 19.49], [0.0, 8.25, 19.58], [-5.85, 12.4, 19.58], [-7.32, 10.42, 19.67], [1.46, 4.02, 21.57], [2.93, 6.19, 21.66], [-8.78, 10.34, 21.66], [-10.25, 8.35, 21.75], [-7.33, 10.26, 23.68], [-0.01, 4.09, 23.7], [-0.05, 8.3, 23.68], [4.38, 6.25, 23.85], [1.38, 8.15, 25.66], [-8.78, 10.3, 25.87], [2.86, 6.18, 25.79], [1.42, 4.16, 25.88], [3.97, 6.08, 27.98], [-5.84, 16.38, 27.89], [-0.2, 4.04, 27.71], [-7.32, 10.46, 28.07], [-1.55, 1.82, 6.8], [-0.42, 12.36, 7.56], [-0.43, 8.14, 7.61], [-1.75, 6.2, 6.98], [-4.4, 8.08, 9.13], [2.95, 10.24, 9.08], [-2.93, 6.1, 9.13], [-4.37, 4.1, 9.32], [-1.48, 6.02, 11.17], [-5.88, 8.2, 11.3], [-0.01, 12.34, 11.3], [-1.5, 2.05, 11.34], [-4.39, 3.96, 13.26], [-2.93, 6.12, 13.35], [2.93, 10.28, 13.35], [-4.39, 8.29, 13.44], [-1.46, 1.9, 15.34], [-0.0, 4.06, 15.43], [-5.85, 8.22, 15.43], [-1.46, 6.23, 15.52], [-4.39, 8.14, 17.42], [2.93, 10.31, 17.51], [-2.93, 6.16, 17.51], [-4.39, 4.17, 17.59], [-1.46, 6.08, 19.49], [-5.85, 8.25, 19.58], [-0.0, 4.09, 19.58], [-1.46, 2.11, 19.67], [-4.39, 4.02, 21.57], [-2.93, 6.19, 21.66], [2.93, 10.34, 21.66], [1.46, 8.35, 21.75], [-1.48, 1.93, 23.65], [-0.02, 12.46, 23.69], [-5.86, 8.29, 23.71], [-1.44, 6.28, 23.84], [-4.32, 8.23, 25.66], [2.89, 10.29, 25.79], [-2.86, 6.25, 25.83], [-4.3, 4.25, 25.79], [-1.71, 6.0, 28.04], [0.35, 8.13, 28.02], [-5.91, 4.36, 27.58], [-1.58, 1.98, 28.06], [-8.98, 10.24, 41.2], [-4.33, 10.78, 40.25], [-6.6, 10.56, 39.47], [-4.32, 10.79, 37.91], [-6.59, 10.57, 37.03], [-8.85, 10.35, 36.17], [-6.59, 10.58, 34.58], [-8.86, 10.38, 33.75], [-4.2, 10.88, 32.81], [-8.89, 10.45, 31.28], [-7.78, 12.43, 30.41], [-6.45, 10.61, 31.21], [-8.45, 6.47, 41.2], [-3.8, 7.0, 40.25], [-6.06, 6.78, 39.47], [-3.79, 7.01, 37.91], [-6.06, 6.79, 37.03], [-8.32, 6.57, 36.17], [-6.05, 6.8, 34.58], [-8.34, 6.59, 33.8], [-3.68, 7.1, 32.91], [-8.36, 6.54, 31.36], [-7.37, 8.57, 30.48], [-5.93, 6.81, 31.16], [-5.79, 12.51, 41.2], [-1.14, 13.05, 40.25], [-3.4, 12.82, 39.47], [-1.13, 13.06, 37.91], [-3.4, 12.83, 37.03], [-5.66, 12.62, 36.17], [-3.43, 12.86, 34.6], [-5.65, 12.61, 33.74], [-1.03, 13.16, 32.94], [-5.55, 12.61, 31.31], [-4.7, 14.63, 30.37], [-3.28, 12.85, 30.17], [-4.72, 4.96, 41.2], [-0.08, 5.49, 40.25], [-2.34, 5.27, 39.47], [-0.07, 5.5, 37.91], [-2.33, 5.28, 37.03], [-4.6, 5.06, 36.17], [-2.34, 5.24, 34.59], [-4.6, 5.03, 33.77], [0.06, 5.61, 32.94], [-4.59, 4.91, 31.35], [-3.65, 7.04, 30.51], [-2.16, 5.38, 31.37], [-2.06, 11.0, 41.2], [-3.27, 3.22, 40.25], [0.32, 11.31, 39.47], [-3.26, 3.24, 37.91], [0.33, 11.32, 37.03], [-1.93, 11.1, 36.17], [0.35, 11.31, 34.6], [-1.96, 11.12, 33.82], [-3.11, 3.33, 32.81], [-2.03, 11.14, 31.41], [-1.05, 13.1, 30.52], [-5.0, 4.53, 29.07], [-5.26, 8.73, 41.2], [-0.61, 9.27, 40.25], [-2.87, 9.04, 39.47], [-0.6, 9.28, 37.91], [-2.87, 9.06, 37.03], [-5.13, 8.84, 36.17], [-2.89, 9.06, 34.6], [-5.12, 8.84, 33.76], [-0.51, 9.38, 33.12], [-4.98, 8.81, 31.33], [-4.22, 10.81, 30.26], [-2.74, 9.07, 30.32], [-1.0, 3.45, 41.2], [-8.06, 12.29, 40.25], [1.39, 3.76, 39.47], [-8.05, 12.3, 37.91], [1.39, 3.77, 37.03], [-0.87, 3.55, 36.17], [1.39, 3.81, 34.57], [-0.85, 3.54, 33.71], [-7.91, 12.42, 32.86], [-0.71, 3.69, 31.2], [0.07, 5.8, 30.54], [0.88, 4.02, 29.11], [1.66, 9.49, 41.2], [0.46, 1.71, 40.25], [-1.81, 1.49, 39.47], [0.47, 1.72, 37.91], [-1.8, 1.5, 37.03], [1.79, 9.59, 36.17], [-1.79, 1.51, 34.56], [1.81, 9.58, 33.71], [0.61, 1.82, 32.82], [1.84, 9.84, 31.17], [-3.0, 3.46, 30.36], [-1.64, 1.69, 31.26], [-1.53, 7.22, 41.2], [3.12, 7.76, 40.25], [0.86, 7.53, 39.47], [3.13, 7.77, 37.91], [0.86, 7.55, 37.03], [-1.4, 7.33, 36.17], [0.86, 7.56, 34.6], [-1.43, 7.31, 33.83], [3.32, 7.88, 32.82], [-1.43, 7.44, 31.4], [-0.5, 9.43, 30.76], [1.06, 7.74, 31.7], [5.39, 7.98, 41.2], [-7.53, 8.51, 40.25], [-9.79, 8.29, 39.47], [-7.52, 8.52, 37.91], [-9.79, 8.3, 37.03], [5.52, 8.08, 36.17], [-9.79, 8.33, 34.59], [5.55, 8.08, 33.73], [-7.4, 8.62, 32.91], [5.64, 8.16, 31.25], [0.61, 1.86, 30.37], [-9.63, 8.41, 30.13], [2.2, 5.71, 41.2], [-4.87, 14.56, 40.25], [-7.13, 14.33, 39.47], [-4.86, 14.57, 37.91], [-7.12, 14.35, 37.03], [2.32, 5.82, 36.17], [-7.11, 14.36, 34.57], [2.34, 5.85, 33.73], [-4.72, 14.66, 32.85], [2.36, 5.8, 31.21], [3.31, 7.97, 30.38], [-6.98, 14.5, 31.17]], "relaxed_positions_A": [[-1.55, 10.13, 6.8], [-6.28, 12.36, 7.56], [-6.29, 8.14, 7.61], [-7.6, 6.2, 6.98], [-10.25, 8.08, 9.13], [-2.91, 10.24, 9.08], [-2.93, 14.41, 9.13], [-4.37, 12.41, 9.32], [-7.33, 6.02, 11.17], [-5.88, 16.51, 11.3], [-5.87, 12.34, 11.3], [-1.5, 10.36, 11.34], [-4.39, 12.27, 13.26], [-2.93, 14.44, 13.35], [-2.93, 10.28, 13.35], [-10.25, 8.29, 13.44], [-1.46, 10.21, 15.34], [0.0, 12.37, 15.43], [-5.85, 16.53, 15.43], [-7.32, 6.23, 15.52], [-10.25, 8.14, 17.42], [-2.93, 10.31, 17.51], [-2.93, 14.47, 17.51], [-4.39, 12.48, 17.59], [-7.32, 6.08, 19.49], [-5.85, 16.56, 19.58], [0.0, 12.4, 19.58], [-1.46, 10.42, 19.67], [-4.39, 12.33, 21.57], [-2.93, 14.5, 21.66], [-2.93, 10.34, 21.66], [-4.39, 8.35, 21.75], [-1.49, 10.3, 23.68], [-5.84, 12.4, 23.76], [-5.89, 16.55, 23.72], [-7.33, 6.31, 23.86], [-10.34, 8.17, 25.71], [-2.84, 10.43, 25.96], [-8.79, 6.26, 25.88], [-4.38, 12.57, 25.94], [-7.44, 6.37, 27.96], [-5.47, 8.36, 27.98], [-5.88, 12.61, 27.92], [-1.3, 10.65, 28.13], [-7.4, 10.13, 6.8], [-0.42, 4.05, 7.56], [5.42, 8.14, 7.61], [4.11, 6.2, 6.98], [1.46, 8.08, 9.13], [-8.76, 10.24, 9.08], [2.93, 6.1, 9.13], [1.48, 4.1, 9.32], [-7.33, 14.33, 11.17], [-0.02, 8.2, 11.3], [-0.01, 4.03, 11.3], [-7.36, 10.36, 11.34], [1.46, 3.96, 13.26], [2.93, 6.12, 13.35], [-8.78, 10.28, 13.35], [1.46, 8.29, 13.44], [-7.32, 10.21, 15.34], [-5.85, 12.37, 15.43], [0.0, 8.22, 15.43], [-7.32, 14.54, 15.52], [1.46, 8.14, 17.42], [-8.78, 10.31, 17.51], [2.93, 6.16, 17.51], [1.46, 4.17, 17.59], [-7.32, 14.39, 19.49], [0.0, 8.25, 19.58], [-5.85, 12.4, 19.58], [-7.32, 10.42, 19.67], [1.46, 4.02, 21.57], [2.93, 6.19, 21.66], [-8.78, 10.34, 21.66], [-10.25, 8.35, 21.75], [-7.35, 10.26, 23.69], [-0.03, 4.08, 23.71], [-0.05, 8.31, 23.69], [4.36, 6.24, 23.86], [1.38, 8.16, 25.67], [-8.79, 10.29, 25.91], [2.82, 6.17, 25.81], [1.4, 4.14, 25.88], [3.96, 6.08, 27.95], [-5.85, 16.34, 27.95], [-0.21, 4.03, 27.73], [-7.3, 10.5, 28.05], [-1.55, 1.82, 6.8], [-0.42, 12.36, 7.56], [-0.43, 8.14, 7.61], [-1.75, 6.2, 6.98], [-4.4, 8.08, 9.13], [2.95, 10.24, 9.08], [-2.93, 6.1, 9.13], [-4.37, 4.1, 9.32], [-1.48, 6.02, 11.17], [-5.88, 8.2, 11.3], [-0.01, 12.34, 11.3], [-1.5, 2.05, 11.34], [-4.39, 3.96, 13.26], [-2.93, 6.12, 13.35], [2.93, 10.28, 13.35], [-4.39, 8.29, 13.44], [-1.46, 1.9, 15.34], [0.0, 4.06, 15.43], [-5.85, 8.22, 15.43], [-1.46, 6.23, 15.52], [-4.39, 8.14, 17.42], [2.93, 10.31, 17.51], [-2.93, 6.16, 17.51], [-4.39, 4.17, 17.59], [-1.46, 6.08, 19.49], [-5.85, 8.25, 19.58], [0.0, 4.09, 19.58], [-1.46, 2.11, 19.67], [-4.39, 4.02, 21.57], [-2.93, 6.19, 21.66], [2.93, 10.34, 21.66], [1.46, 8.35, 21.75], [-1.5, 1.92, 23.66], [-0.02, 12.46, 23.7], [-5.85, 8.29, 23.74], [-1.44, 6.28, 23.83], [-4.29, 8.24, 25.68], [2.89, 10.28, 25.83], [-2.84, 6.24, 25.86], [-4.29, 4.26, 25.8], [-1.7, 6.01, 28.09], [0.33, 8.11, 28.05], [-5.89, 4.39, 27.59], [-1.58, 2.0, 28.11], [-8.99, 10.22, 41.07], [-4.34, 10.76, 40.13], [-6.6, 10.53, 39.35], [-4.33, 10.77, 37.79], [-6.6, 10.55, 36.91], [-8.86, 10.33, 36.05], [-6.58, 10.57, 34.48], [-8.87, 10.4, 33.7], [-4.2, 10.88, 32.79], [-8.86, 10.42, 31.25], [-7.77, 12.42, 30.44], [-6.43, 10.6, 31.06], [-8.45, 6.45, 41.07], [-3.81, 6.98, 40.13], [-6.07, 6.76, 39.35], [-3.8, 6.99, 37.79], [-6.07, 6.77, 36.91], [-8.33, 6.55, 36.05], [-6.03, 6.78, 34.49], [-8.32, 6.59, 33.77], [-3.68, 7.07, 32.88], [-8.31, 6.53, 31.36], [-7.36, 8.57, 30.47], [-5.93, 6.82, 30.8], [-5.79, 12.49, 41.07], [-1.15, 13.02, 40.13], [-3.41, 12.8, 39.35], [-1.14, 13.04, 37.79], [-3.4, 12.81, 36.91], [-5.67, 12.59, 36.05], [-3.38, 12.85, 34.5], [-5.61, 12.61, 33.74], [-1.03, 13.17, 32.91], [-5.54, 12.62, 31.35], [-4.64, 14.62, 30.44], [-3.26, 12.85, 30.16], [-4.73, 4.93, 41.07], [-0.08, 5.47, 40.13], [-2.34, 5.25, 39.35], [-0.07, 5.48, 37.79], [-2.34, 5.26, 36.91], [-4.6, 5.04, 36.05], [-2.32, 5.23, 34.49], [-4.6, 4.99, 33.72], [0.05, 5.62, 32.91], [-4.58, 4.96, 31.33], [-3.65, 7.08, 30.53], [-2.17, 5.41, 31.36], [-2.07, 10.98, 41.07], [-3.28, 3.2, 40.13], [0.32, 11.29, 39.35], [-3.26, 3.21, 37.79], [0.32, 11.3, 36.91], [-1.94, 11.08, 36.05], [0.35, 11.29, 34.54], [-1.93, 11.1, 33.74], [-3.06, 3.32, 32.78], [-2.03, 11.12, 31.39], [-1.05, 13.1, 30.55], [-4.96, 4.53, 29.06], [-5.26, 8.71, 41.07], [-0.61, 9.25, 40.13], [-2.88, 9.02, 39.35], [-0.6, 9.26, 37.79], [-2.87, 9.04, 36.91], [-5.13, 8.82, 36.05], [-2.86, 9.06, 34.52], [-5.09, 8.84, 33.74], [-0.5, 9.36, 33.06], [-4.98, 8.8, 31.36], [-4.19, 10.82, 30.36], [-2.72, 9.07, 30.18], [-1.0, 3.42, 41.07], [-8.07, 12.27, 40.13], [1.38, 3.74, 39.35], [-8.05, 12.28, 37.79], [1.39, 3.75, 36.91], [-0.88, 3.53, 36.05], [1.41, 3.8, 34.51], [-0.81, 3.55, 33.71], [-7.87, 12.42, 32.82], [-0.72, 3.67, 31.17], [0.09, 5.78, 30.59], [0.86, 4.01, 29.12], [1.66, 9.47, 41.07], [0.45, 1.69, 40.13], [-1.81, 1.47, 39.35], [0.46, 1.7, 37.79], [-1.81, 1.48, 36.91], [1.79, 9.57, 36.05], [-1.78, 1.51, 34.47], [1.79, 9.6, 33.69], [0.61, 1.81, 32.79], [1.84, 9.82, 31.07], [-2.99, 3.46, 30.42], [-1.64, 1.67, 31.24], [-1.54, 7.2, 41.07], [3.11, 7.74, 40.13], [0.85, 7.51, 39.35], [3.12, 7.75, 37.79], [0.85, 7.52, 36.91], [-1.41, 7.31, 36.05], [0.88, 7.56, 34.5], [-1.44, 7.32, 33.79], [3.33, 7.86, 32.76], [-1.41, 7.45, 31.37], [-0.52, 9.42, 30.75], [1.07, 7.74, 31.58], [5.38, 7.96, 41.07], [-7.53, 8.49, 40.13], [-9.79, 8.27, 39.35], [-7.52, 8.5, 37.79], [-9.79, 8.28, 36.91], [5.51, 8.06, 36.05], [-9.77, 8.34, 34.49], [5.56, 8.09, 33.72], [-7.39, 8.62, 32.85], [5.68, 8.15, 31.29], [0.62, 1.82, 30.44], [-9.61, 8.4, 30.19], [2.19, 5.69, 41.07], [-4.87, 14.54, 40.13], [-7.13, 14.31, 39.35], [-4.86, 14.55, 37.79], [-7.13, 14.32, 36.91], [2.32, 5.79, 36.05], [-7.11, 14.35, 34.48], [2.34, 5.81, 33.7], [-4.72, 14.67, 32.84], [2.4, 5.83, 31.15], [3.32, 7.94, 30.39], [-6.96, 14.5, 30.97]], "largest_force_eV_per_A": 0.048}, "notes_on_the_results": {"warnings": ["The joined cell has rearranged, moving an atom of H in PrH₂ by 1.9 Å, and another search could end elsewhere."]}, "run_times": ["structure search with the learned potential PET-MAD and D3 (264 atoms): 620 s on 16 vCPUs (AMD EPYC).", "r²SCAN+rVV10 potentials and edges of a bulk crystal in our DFT code (4 atoms): 4 s on 16 vCPUs (AMD EPYC).", "HSE06 band edges of a bulk crystal in our DFT code (4 atoms): 7 s on 16 vCPUs (AMD EPYC).", "r²SCAN+rVV10 relaxation of a slab in our DFT code, 3 runs (132 to 264 atoms): 184 to 936 s each on 16 vCPUs (AMD EPYC, Intel Xeon).", "r²SCAN+rVV10 single point of a slab in our DFT code, 3 runs (132 to 264 atoms): 108 to 815 s each on 16 vCPUs (Intel Xeon)."]}